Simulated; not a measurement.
{"formula": "Y6MnGe2S14", "space_group": "P3", "property": "effective masses", "method": {"name": "r²SCAN without spin–orbit coupling or phonons, as the bare bands' conductivity masses, averaged over each edge's carriers at 300 K", "program": "The DFT code and BoltzTraP2 26.3.1", "known_error": "We have no test on magnets or on bands as narrow as its electrons' and holes', whose masses depend strongly on the functional, and whose real carriers often hop as small polarons."}, "notes": ["A carrier's mass is the harmonic mean over directions.", "The distance to the next band is the least at one k-point, among the states within 0.1 eV of the edge.", "The moments are held in their order, which a real crystal may have lost at 300 K. Another order, even of nearly the same energy, can halve or double a heavy mass.", "Values are capped at 50 mₑ. A heavier mass is only rough, and the interpolation's noise can make it far too light.", "The remaining notes are on the crystal's structure and ground state.", "r²SCAN can choose the wrong magnetic order, or give one to a crystal that really has none."], "caution": "The crystal's structure or ground state is in some doubt; see the notes after the results.", "structure": {"cell": {"a": 9.789, "c": 5.872}, "sites": [["Y", "3d", 0.1392, 0.358, 0], ["Y", "3d", 0.3607, 0.2219, 0.4924], ["Mn", "1a", 0, 0, 0.6972], ["Ge", "1b", "1/3", "2/3", 0.5789], ["Ge", "1c", "2/3", "1/3", 0.0695], ["S", "1b", "1/3", "2/3", 0.205], ["S", "1c", "2/3", "1/3", 0.6966], ["S", "3d", 0.0993, 0.251, 0.4477], ["S", "3d", 0.0973, 0.5751, 0.7371], ["S", "3d", 0.2501, 0.1492, 0.93], ["S", "3d", 0.521, 0.0976, 0.229]], "relaxed_in": "r²SCAN", "starting_structure": "a guess, made by putting other elements into another crystal's structure, and relaxing or resizing it with learned potentials"}, "values": {"electron_mass_mₑ": 3.2, "electron_masses_by_direction_mₑ": {"in the ab plane": 12, "along c": 1.3}, "electron_density_of_states_mass_mₑ": 6.4, "effective_density_of_conduction_states_at_300_K_per_cm3": 4.1e+20, "distance_to_the_next_conduction_band_of_its_spin_eV": 0.04, "hole_mass_mₑ": 24, "hole_masses_by_direction_mₑ": {"in the ab plane": 16, "along c": "over 50"}, "hole_density_of_states_mass_mₑ": 15, "effective_density_of_valence_states_at_300_K_per_cm3": 1.5e+21, "distance_to_the_next_valence_band_of_its_spin_eV": 0.0}, "ground_state": {"method": "r²SCAN", "program": "dft", "energy_above_hull_meV_per_atom": 0, "magnetic_order": "antiferromagnetic"}, "notes_on_the_results": {"notes": ["Holes: 16.4 mₑ in the ab plane and 290 along c, with a harmonic mean of 24.0. Their density-of-states mass, with all bands and valleys, is 15.0 mₑ. At the edge's own wavevector, the next band of its spin lies 0.14 eV lower. Among the states within 0.1 eV of the edge, that vertical distance falls to zero.", "The magnetic cell is twice as large as the crystal's primitive cell. That folds the bands, so the next band can be the same one, brought from another wavevector.", "The remaining notes are on the crystal's structure and ground state.", "Without a U, the gap in r²SCAN of a compound with moments on an open d shell can be several times too narrow."]}, "run_times": {"this_property": ["r²SCAN single point with band energies, 9 runs (46 atoms, 4×4×4 k-mesh, spin-polarised): from 63 s (bands at 2 k-points) to 8.8 min (bands at 160 k-points) on 16 vCPUs (AMD EPYC), summing to 48 min.", "BoltzTraP2, band interpolation and Boltzmann transport (46 atoms, 14 bands, 341 irreducible k-points): 17 s on 4 vCPUs (AMD EPYC).", "Together these used 13 vCPU-hours."]}}